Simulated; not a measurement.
{"property": "nucleation of a metal on a surface: a small cluster, flat against heaped", "metal": "Cu", "atoms": 4, "substrate": "graphene", "series": ["Cu clusters on graphene, by the number of atoms", "Clusters of 4 atoms on graphene, by the metal", "Clusters of 4 Cu atoms, by the substrate"], "slab": "It's one free-standing layer. Its cell has 50 atoms.", "method": "Plane-wave PAW DFT, with a dipole correction, a 4×4 k-mesh and 0.05 eV of Gaussian smearing, from which the energies are extrapolated to none. r²SCAN+rVV10 (cutoff 450 eV) chose the structures. PBEsol (420 eV) and rev-vdW-DF2 (420 eV) relaxed those again wherever they give a value, with no wider search. Each of these has its own lattice constant. In the DFT code each final energy had a search for lower electronic states with collinear spins, which doesn't try every magnetic order. There is no spin–orbit, zero-point or thermal term, and no vibrations were calculated. The free atom is in each method's lowest state, which needn't be the real atom's.", "search": "The learned potentials PET-MAD-S v1.6.0 and PET-OMat-S v1.0.0 (with D3) and a third one relaxed 486 random, grown and altered starts, and any that split or came within 4.3 Å of its periodic image was dropped. r²SCAN+rVV10 at 450 eV on a 2×2 k-mesh shifted off Γ began to relax 13 of their low structures, and went on with 8, of which 2 had the full settings. A potential also chose some of the relaxations' steps, but every structure here ends on DFT's own forces (at most 0.06 eV/Å, or 0.08 in the other relaxed methods).", "definitions": "A cluster is heaped if an atom sits on top of others, or stands over 1.2 Å above one and clearly further from the slab, so an upright one counts. Any other is called flat, and can be tilted, puckered or even three-dimensional. Either may be a saddle. One under which a bond of the slab has parted counts apart, as reacted. Reactions, alloying and defects weren't searched for. But for their difference, the energies are of the lower of flat and heaped, and a positive binding is a gain.", "known_errors": "This method missed our own marks against measurements. In r²SCAN+rVV10, dimers' binding on metals had a median error of 47% (0.09 eV; always guessing the measured median gives 34%), too strong in 6 of 14, with the right sign in 10 of 11 changes over 0.1 eV. Lone atoms' binding, nearly all on metals, had a median error of 26% (0.53 eV; always guessing the measured median gives 15%), too strong in 21 of 26, with the right sign in 48 of 62 changes over 0.1 eV. Whether the flat cluster of six is the lower gave the observed wetting in 50 of 59 pairs, and wrongly said 'wets' in 9 and 'does not wet' in 0, while guessing that metals alone are wetted gets 50. No nitride, silica or passivated face was among these. A search of twice the effort from another seed, on 25 random pairs of this sort, ended over 0.1 eV lower for 8 of 129 structures and as much higher for 1 (by at most 1.2 eV, or 11% of that one's binding against free atoms). It found 6 forms that the first hadn't, and missed 3. With a denser mesh (and a metal one layer thicker) or a wider sheet, the binding per atom of 12 clusters of four against free atoms moved by at most 0.09 eV (2%). Heaped less flat moved by at most 0.11 eV (10% of its mean size), but for one case whose new search missed the lowest heap, by 2.0 eV.", "energies_eV": {"binding per atom, against lone adatoms": {"r²SCAN+rVV10": 1.4, "PBEsol": 1.49, "rev-vdW-DF2": 1.38}, "binding of the last atom, against a lone adatom": {"r²SCAN+rVV10": 1.88, "PBEsol": 1.97, "rev-vdW-DF2": 1.91}, "energy per atom over the bulk metal": {"r²SCAN+rVV10": 2.12, "PBEsol": 2.04, "rev-vdW-DF2": 1.81}, "binding per atom, against free atoms": {"r²SCAN+rVV10": 2.02, "PBEsol": 2.04, "rev-vdW-DF2": 1.78}, "binding against two clusters, of 2 and 2 atoms": {"r²SCAN+rVV10": 1.45, "PBEsol": 1.43, "rev-vdW-DF2": 1.11}}, "agreement_on_the_sign": {"binding per atom, against lone adatoms": "all 3 methods agree"}, "forms_not_found": {"flat": "Of the flat structures that r²SCAN+rVV10 followed, 5 became heaped."}, "structures_in_r²SCAN+rVV10": {"surface_cell_ang": [[12.27, 0.0], [6.14, 10.63]], "heaped": {"shape": "planar", "raised_atoms": 2, "distances_between_neighbours_ang": [2.27, 2.28, 2.3, 2.36, 2.58], "each_atom's_nearest_in_the_slab_ang": ["C 2.07, C 2.19", "C 4.00", "C 3.97", "C 2.24, C 2.26"], "heights_over_the_clean_slab's_highest_atom_but_H_ang": [2.05, 3.96, 4.05, 2.12], "largest_move_of_a_slab_atom_but_H_ang": 0.09, "bader_charge_e": 0.25, "atoms'_Hirshfeld_moments_muB": [0.0, 0.0, 0.0, 0.0], "moment_of_the_cell_muB": 0.0, "work_function_eV": 4.3, "binding_within_the_cluster_lifted_off_and_frozen_eV": 6.68, "binding_of_that_frozen_cluster_to_the_slab_eV": 1.4, "distance_to_its_periodic_image_ang": 9.1, "atoms_from_its_middle_ang": ["Cu -0.52 0.42 -0.99", "Cu 0.46 -0.32 0.91", "Cu -1.42 1.10 1.00", "Cu 1.48 -1.20 -0.92"], "nearest_slab_atoms_ang": ["C -0.10 0.19 -3.01", "C -1.34 0.90 -2.96", "C 2.35 -1.22 -2.98", "C 1.12 -1.94 -3.03", "C -0.12 -1.24 -3.08", "C 1.13 0.91 -3.07", "C 2.35 0.20 -3.06", "C -2.57 0.19 -3.01", "C -1.33 2.33 -3.01", "C 3.58 -1.94 -3.00", "C 1.12 -3.36 -3.05", "C -1.34 -1.94 -3.09", "C 1.12 2.32 -3.09", "C -2.57 -1.23 -3.07", "C -0.11 3.03 -3.06"]}}, "lone_adatom": {"binding_against_the_free_atom_eV": {"r²SCAN+rVV10": 0.62, "PBEsol": 0.55, "rev-vdW-DF2": 0.4}, "in_r²SCAN+rVV10": {"each_atom's_nearest_in_the_slab_ang": ["C 2.16, C 2.17"], "heights_over_the_clean_slab's_highest_atom_but_H_ang": [2.12], "largest_move_of_a_slab_atom_but_H_ang": 0.08, "bader_charge_e": 0.12, "atoms'_Hirshfeld_moments_muB": [0.8], "moment_of_the_cell_muB": 1.0, "work_function_eV": 4.33}}, "free_atom's_unpaired_electrons": {"r²SCAN+rVV10": 1.0, "PBEsol": 1.0, "rev-vdW-DF2": 1.0}, "bulk_metal_cohesive_energy_eV": {"r²SCAN+rVV10": 4.14, "PBEsol": 4.08, "rev-vdW-DF2": 3.6}, "clean_slab_in_r²SCAN+rVV10": {"work_function_eV": 4.27}, "other_runs": "Those of the lone adatom, the clean slab and the other references are in this pair's record of two atoms, and each smaller cluster's in its own.", "run_times": ["relaxations with a learned potential, and not DFT, 5 runs (54 atoms): 1 to 35 s each on one shared H100.", "search for a cluster's structures on the learned potential PET-MAD-S v1.6.0 (54 atoms): 297 s on 8 vCPUs (AMD EPYC).", "search for a cluster's structures on the learned potential PET-OMat-S v1.0.0 (54 atoms): 313 s on 8 vCPUs (AMD EPYC).", "r²SCAN+rVV10 points of a first look at a cluster (first steps chosen on PET-MAD-S v1.6.0, corrected to them), in the DFT code, 2 runs (54 atoms): 74 to 122 s each on 8 vCPUs (AMD EPYC).", "r²SCAN+rVV10 points of a first look at a cluster (first steps chosen on PET-OMat-S v1.0.0, corrected to them), in the DFT code, 8 runs (54 atoms): 78 to 102 s each on 8 vCPUs (AMD EPYC).", "r²SCAN+rVV10 points of a first look at a cluster, in the DFT code, 3 runs (54 atoms): 74 to 82 s each on 8 vCPUs (AMD EPYC).", "r²SCAN+rVV10 points that relax a cluster (first steps chosen on PET-OMat-S v1.0.0, corrected to them), in the DFT code, 6 runs (54 atoms): 27 to 201 s each on 8 vCPUs (AMD EPYC, Intel Xeon).", "r²SCAN+rVV10 points that relax a cluster (first steps chosen on PET-MAD-S v1.6.0, corrected to them), in the DFT code (54 atoms): 33 s on 8 vCPUs (AMD EPYC).", "r²SCAN+rVV10 points that relax a cluster, in the DFT code (54 atoms): 64 s on 8 vCPUs (AMD EPYC).", "r²SCAN+rVV10 points that relax a cluster, with the search for lower states (first steps chosen on PET-MAD-S v1.6.0, corrected to them), in the DFT code (54 atoms): 212 s on 16 vCPUs (AMD EPYC).", "r²SCAN+rVV10 points that relax a cluster, with the search for lower states (first steps chosen on PET-OMat-S v1.0.0, corrected to them), in the DFT code (54 atoms): 235 s on 16 vCPUs (AMD EPYC).", "PBEsol points that relax a cluster, with the search for lower states (first steps chosen on PET-MAD-S v1.6.0, corrected to them), in the DFT code (54 atoms): 113 s on 16 vCPUs (AMD EPYC).", "rev-vdW-DF2 points that relax a cluster, with the search for lower states (first steps chosen on PET-MAD-S v1.6.0, corrected to them), in the DFT code (54 atoms): 132 s on 16 vCPUs (AMD EPYC).", "r²SCAN+rVV10 single points of a cluster lifted off its slab, with the search for lower states, in the DFT code (4 atoms): 55 s on 8 vCPUs (AMD EPYC)."]}